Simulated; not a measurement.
{"material": "P-3m1 Ge₂Sb₂Te₅(0001) on F-43m InAs(111)A", "family": "junctions of semiconductors and insulators", "design": {"substrate": "InAs", "film": "Ge2Sb2Te5", "fit": 1}, "method": "One abrupt interface between two stoichiometric slabs in vacuum, at 0 K, with the film strained to the substrate. Indices are on the axes of each space group's standard setting. Each crystal was relaxed beforehand in r²SCAN+rVV10 in VASP. The learned potential PET-MAD ranked its faces and endings, and with D3 chose the arrangement, and but for magnetic metals and some other magnets set the film's thinning and inner displacements and each slab's far face, which DFT holds as they are. r²SCAN+rVV10 in our DFT code (PAW, 480 eV, dipole correction) relaxed up to 6 Å on each side of the interface, and the same atoms of each slab alone, for up to three pairs of endings. The values are those of the pair with the highest work of separation less the cost of its two cuts, which is the potential's less what the bare slabs gain in DFT. Band edges are those of the unstrained bulk crystals in HSE06, plus any spin–orbit shift from r²SCAN in VASP, lined up by the atoms' potentials in each slab's middle, and followed to the interface along any field there.", "check_against_measurements": {"summary": "The valence offsets were compared with published measurements on 103 pairs, whatever face was measured, and the conduction offsets on 40, many of them derived from measured gaps. They were 0.91 and 0.93 eV off (root mean square). Half of the valence offsets were within 0.38 eV, but 19 missed by over 1 eV, and the worst by 3.9 eV. Sorted afterwards, those with a face that is said to be made neutral by a partly filled plane, or with a warning of a field, did no better than predicting no change, and those with a gap of over 6 eV were about 1.2 eV off. The work and the dipole are unchecked. About a fifth of the library was added after this comparison: most of its magnets, ordered alloys and semimetals, every crystal of over 24 atoms, and those with Pr, Nd or a noble gas.", "properties": {"valence offset": {"bar": "missed, with a mean error in a change of 0.92 eV, against a bar of 0.35 and 1.76 for predicting no change", "least_change_taken_as_resolved": "0.95 eV"}, "conduction offset": {"bar": "missed, with a mean error in a change of 0.70 eV, against a bar of 0.35 and 1.42 for predicting no change", "least_change_taken_as_resolved": "0.95 eV"}}}, "known_limit": "Our DFT code often warns that a k-mesh, which is shifted off Γ, lacks the crystal's symmetry. For 107 bulk crystals with that warning, the HSE06 gaps were within 0.1 eV of VASP's. Its effect on the slabs is untested.", "warnings": ["Spin–orbit coupling may close or invert Ge₂Sb₂Te₅'s gap, which these edges don't allow for, so they may be out by a few tenths of an eV.", "Ge₂Sb₂Te₅ is a small ordered cell, which stands for a crystal whose mixed atoms are usually disordered. Its gap and band edges may differ from a random one's by a few tenths of an eV.", "Nothing tests how far the two crystals would react in time, or whether this interface could be grown. Other faces, endings or oxygen contents can give very different values."], "caution": "Some of these results are doubtful; see the notes after them.", "substrate": {"formula": "InAs", "space_group": "F-43m", "lattice_lengths_A": [6.088, 6.088, 6.088], "face": "(111)A", "cells_in_the_ending": 4, "outer_planes_before_relaxing": "In₃, As₄ at 0.9 Å", "on_the_relaxed_bare_face": "each element's outermost atom lies at a depth of 0.0 Å for In and 0.1 Å for As", "hse06_gap_eV": 0.29, "r2scan_rvv10_gap_without_spin_orbit_coupling_eV": 0.12, "spin_orbit_coupling_included": true, "bare_ionisation_energy_eV": 4.5, "bare_electron_affinity_eV": 4.21}, "film": {"formula": "Ge2Sb2Te5", "space_group": "P-3m1", "lattice_lengths_A": [4.243, 4.243, 17.33], "face": "(0001)", "cells_in_the_ending": 1, "outer_planes_before_relaxing": "Te, Sb at 1.7 Å", "on_the_relaxed_bare_face": "each element's outermost atom lies at a depth of 0.0 Å for Te, 1.7 Å for Sb and 5.3 Å for Ge", "note": "The lattice lengths are the unstrained crystal's, and the bare levels the strained film's.", "hse06_gap_eV": 0.33, "r2scan_rvv10_gap_without_spin_orbit_coupling_eV": 0.37, "spin_orbit_coupling_included": true, "bare_ionisation_energy_eV": 4.74, "bare_electron_affinity_eV": 4.41}, "fit": "4 cells of Ge₂Sb₂Te₅(0001) on 4 of InAs(111)A, with [2-1-10] along [10-1], in 64.2 Å² and 128 atoms; the film is strained by +1.5% and +1.5% in the plane and −1.3% along its normal", "values": {"valence_offset_eV": -0.25, "conduction_offset_eV": -0.2, "work_of_separation_J_per_m2": 0.41, "shortest_distance_across_A": 3.14, "interface_dipole_eV": 0.0, "alignment": "staggered (type II), with the lower conduction edge in Ge₂Sb₂Te₅ and the higher valence edge in InAs"}, "standard_errors": {}, "definitions": {"valence_offset_eV": "The film's valence edge less the substrate's.", "conduction_offset_eV": "The film's conduction edge less the substrate's.", "work_of_separation_J_per_m2": "The energy to part the interface into two relaxed slabs, with the film still strained.", "shortest_distance_across_A": "The shortest distance between an atom of the substrate and one of the film.", "interface_dipole_eV": "How far joining raises the film's levels against the substrate's, from where a common vacuum level puts them."}, "search": ["the learned potential PET-MAD, with D3's dispersion, relaxed 32 placings of 2 pairs of endings, and has a work of separation of 0.45 J/m² for this one", "InAs(111)A is made neutral by a partly filled outer plane, and ends, before relaxing and in 4 cells of its face, in In₃, As₄ at 0.9 Å", "Ge₂Sb₂Te₅ ends, before relaxing and in one cell of its face, in Te, Sb at 1.7 Å"], "other_endings": ["in the same DFT with InAs ending in As, In₄ at 2.6 Å, which ranks 0.10 J/m² behind: valence offset +0.27 eV, conduction offset +0.32 eV, dipole −0.21 eV and work of separation 0.46 J/m², with a bare ionisation energy of 5.23 eV for InAs and Te–As nearest across (its joined cell's furthest atom, of As, moved 2.36 Å; less sure, for charge in r²SCAN's own bands, a rearranged joined cell and a rearranged bare slab)"], "bonding": "shortest distance across 3.14 Å (Te–In, the film's atom first); contacts within 1.17 times their covalent radii and 0.7 Å of both atoms' shortest: Te–In 4.7 per nm² at 3.14–3.16 Å", "structure": {"cell_A": [[8.609, 0.0, 0.0], [-4.305, 7.456, 0.0], [0.0, 0.0, 71.68]], "symbols": "In As As As As In In In In As As As As In In In In As As As As In In In In As As As As In In In In As As As As In In In In As As As As In In In In As As As As In In In Te Sb Te Ge Te Ge Te Sb Te Te Sb Te Ge Te Ge Te Sb Te Te Sb Te Ge Te Ge Te Sb Te Te Sb Te Ge Te Ge Te Sb Te Te Sb Te Ge Te Ge Te Sb Te Te Sb Te Ge Te Ge Te Sb Te Te Sb Te Ge Te Ge Te Sb Te Te Sb Te Ge Te Ge Te Sb Te", "substrate_atoms": 56, "positions_from_the_learned_potential_A": [[0.0, 7.45, 7.34], [2.04, 6.27, 8.84], [4.3, 2.35, 8.84], [-2.03, 6.27, 8.84], [-0.0, 2.48, 8.37], [0.0, 0.14, 9.54], [-2.02, 3.65, 9.54], [0.01, 7.45, 10.18], [2.02, 3.65, 9.54], [4.31, 7.45, 12.24], [6.46, 3.73, 12.24], [4.3, 0.0, 12.67], [2.16, 3.73, 12.24], [2.15, 1.24, 13.2], [-0.0, 4.97, 13.2], [6.46, 1.24, 13.2], [4.3, 4.97, 13.2], [2.15, 1.24, 15.84], [-0.0, 4.97, 15.84], [6.46, 1.24, 15.84], [4.3, 4.97, 15.84], [4.3, 2.49, 16.71], [2.15, 6.21, 16.71], [0.0, 2.49, 16.71], [-2.15, 6.21, 16.71], [4.3, 2.49, 19.35], [2.15, 6.21, 19.35], [0.0, 2.49, 19.35], [-2.15, 6.21, 19.35], [-2.15, 3.73, 20.23], [4.3, 7.46, 20.23], [2.15, 3.73, 20.23], [-0.0, 7.46, 20.23], [-2.15, 3.73, 22.87], [4.3, 7.46, 22.87], [2.15, 3.73, 22.87], [-0.0, 7.46, 22.87], [0.0, 4.97, 23.74], [2.15, 1.24, 23.74], [4.3, 4.97, 23.74], [6.46, 1.24, 23.74], [0.0, 4.97, 26.39], [2.15, 1.24, 26.36], [4.31, 4.98, 26.36], [6.47, 1.24, 26.36], [2.17, 6.22, 27.29], [4.31, 2.49, 27.19], [-2.16, 6.22, 27.29], [0.0, 2.47, 27.29], [2.44, 6.38, 29.92], [4.31, 2.49, 29.84], [-2.44, 6.38, 29.92], [0.01, 2.15, 29.93], [-1.99, 3.82, 30.15], [0.0, 7.28, 30.15], [2.01, 3.82, 30.15], [2.19, 6.21, 64.34], [6.5, 1.24, 62.67], [-4.26, 7.45, 60.68], [2.19, 6.21, 59.04], [6.49, 1.24, 57.33], [-4.27, 7.45, 55.63], [2.19, 6.21, 53.99], [6.49, 1.24, 51.99], [-4.27, 7.45, 50.32], [2.19, 6.21, 47.25], [6.49, 1.24, 45.58], [-4.27, 7.45, 43.58], [2.19, 6.21, 41.94], [6.49, 1.24, 40.24], [-4.27, 7.45, 38.54], [2.19, 6.21, 36.88], [6.56, 1.2, 34.9], [-4.26, 7.46, 33.11], [-2.11, 6.21, 64.34], [2.2, 1.24, 62.67], [0.04, 7.45, 60.68], [-2.11, 6.21, 59.04], [2.19, 1.24, 57.33], [0.04, 7.45, 55.63], [-2.12, 6.21, 53.99], [2.19, 1.24, 51.99], [0.04, 7.45, 50.32], [-2.11, 6.21, 47.25], [2.19, 1.24, 45.58], [0.04, 7.45, 43.58], [-2.11, 6.21, 41.94], [2.19, 1.24, 40.24], [0.04, 7.45, 38.54], [-2.12, 6.22, 36.88], [2.13, 1.2, 34.89], [0.04, 7.45, 33.26], [4.35, 2.48, 64.34], [4.35, 4.97, 62.67], [-2.11, 3.73, 60.68], [4.34, 2.48, 59.04], [4.34, 4.97, 57.33], [-2.11, 3.73, 55.63], [4.34, 2.48, 53.99], [4.34, 4.97, 51.99], [-2.12, 3.72, 50.32], [4.34, 2.48, 47.25], [4.34, 4.97, 45.58], [-2.11, 3.72, 43.58], [4.34, 2.48, 41.94], [4.34, 4.97, 40.24], [-2.11, 3.73, 38.54], [4.34, 2.48, 36.86], [4.34, 5.05, 34.89], [-2.11, 3.73, 33.26], [0.04, 2.48, 64.34], [0.04, 4.97, 62.67], [2.19, 3.73, 60.68], [0.04, 2.48, 59.04], [0.04, 4.97, 57.33], [2.19, 3.73, 55.63], [0.04, 2.48, 53.99], [0.04, 4.97, 51.99], [2.19, 3.72, 50.32], [0.04, 2.48, 47.25], [0.04, 4.97, 45.58], [2.19, 3.72, 43.58], [0.04, 2.48, 41.94], [0.04, 4.97, 40.24], [2.19, 3.73, 38.54], [0.04, 2.48, 36.88], [0.05, 4.97, 34.92], [2.19, 3.72, 33.26]], "relaxed_positions_A": [[0.0, 7.45, 7.34], [2.04, 6.27, 8.84], [4.3, 2.35, 8.84], [-2.03, 6.27, 8.84], [-0.0, 2.48, 8.37], [0.0, 0.14, 9.54], [-2.02, 3.65, 9.54], [0.01, 7.45, 10.18], [2.02, 3.65, 9.54], [4.31, 7.45, 12.24], [6.46, 3.73, 12.24], [4.3, 0.0, 12.67], [2.16, 3.73, 12.24], [2.15, 1.24, 13.2], [0.0, 4.97, 13.2], [6.46, 1.24, 13.2], [4.3, 4.97, 13.2], [2.15, 1.24, 15.84], [0.0, 4.97, 15.84], [6.46, 1.24, 15.84], [4.3, 4.97, 15.84], [4.3, 2.49, 16.71], [2.15, 6.21, 16.71], [0.0, 2.49, 16.71], [-2.15, 6.21, 16.71], [4.3, 2.49, 19.35], [2.15, 6.21, 19.35], [0.0, 2.49, 19.35], [-2.15, 6.21, 19.35], [-2.15, 3.73, 20.23], [4.3, 7.46, 20.23], [2.15, 3.73, 20.23], [0.0, 7.46, 20.23], [-2.15, 3.73, 22.87], [4.3, 7.46, 22.87], [2.15, 3.73, 22.87], [0.0, 7.46, 22.87], [0.0, 4.97, 23.74], [2.15, 1.24, 23.74], [4.3, 4.97, 23.74], [6.46, 1.24, 23.74], [-0.0, 4.97, 26.4], [2.15, 1.24, 26.37], [4.31, 4.98, 26.37], [6.47, 1.24, 26.37], [2.17, 6.22, 27.3], [4.32, 2.48, 27.22], [-2.17, 6.23, 27.3], [0.01, 2.47, 27.29], [2.46, 6.37, 29.95], [4.33, 2.48, 29.89], [-2.46, 6.4, 29.96], [0.02, 2.15, 29.95], [-1.97, 3.83, 30.11], [0.0, 7.26, 30.11], [2.02, 3.81, 30.12], [2.17, 6.22, 64.36], [6.48, 1.26, 62.68], [-4.29, 7.47, 60.69], [2.17, 6.22, 59.05], [6.47, 1.25, 57.35], [-4.29, 7.47, 55.65], [2.17, 6.22, 54.01], [6.47, 1.25, 52.01], [-4.29, 7.46, 50.33], [2.17, 6.22, 47.27], [6.47, 1.25, 45.59], [-4.29, 7.46, 43.59], [2.17, 6.22, 41.95], [6.47, 1.25, 40.25], [-4.29, 7.47, 38.55], [2.19, 6.21, 36.89], [6.51, 1.23, 34.91], [-4.27, 7.46, 33.13], [-2.13, 6.22, 64.36], [2.17, 1.26, 62.68], [0.02, 7.47, 60.69], [-2.14, 6.22, 59.05], [2.17, 1.25, 57.35], [0.02, 7.47, 55.65], [-2.14, 6.22, 54.01], [2.17, 1.25, 52.01], [0.02, 7.46, 50.33], [-2.14, 6.22, 47.27], [2.17, 1.25, 45.59], [0.02, 7.46, 43.59], [-2.14, 6.22, 41.95], [2.17, 1.25, 40.25], [0.02, 7.47, 38.55], [-2.12, 6.21, 36.89], [2.11, 1.23, 34.9], [0.04, 7.45, 33.26], [4.33, 2.5, 64.36], [4.33, 4.98, 62.68], [-2.13, 3.74, 60.69], [4.32, 2.5, 59.05], [4.32, 4.98, 57.35], [-2.14, 3.74, 55.65], [4.32, 2.49, 54.01], [4.32, 4.98, 52.01], [-2.14, 3.74, 50.33], [4.32, 2.49, 47.27], [4.32, 4.98, 45.59], [-2.14, 3.74, 43.59], [4.32, 2.5, 41.95], [4.32, 4.98, 40.25], [-2.14, 3.74, 38.55], [4.34, 2.48, 36.9], [4.32, 5.05, 34.9], [-2.12, 3.73, 33.26], [0.02, 2.5, 64.36], [0.02, 4.98, 62.68], [2.17, 3.74, 60.69], [0.02, 2.5, 59.05], [0.02, 4.98, 57.35], [2.17, 3.74, 55.65], [0.02, 2.49, 54.01], [0.02, 4.98, 52.01], [2.17, 3.74, 50.33], [0.02, 2.49, 47.27], [0.02, 4.98, 45.59], [2.17, 3.74, 43.59], [0.02, 2.5, 41.95], [0.02, 4.98, 40.25], [2.17, 3.74, 38.55], [0.04, 2.48, 36.89], [0.01, 4.98, 34.94], [2.19, 3.72, 33.26]], "largest_force_eV_per_A": 0.03}, "notes_on_the_results": {"warnings": ["InAs's bare levels, and so the dipole, are those of its partly filled plane, and may be far from a real surface's. So may the line-up, where the crystals hardly bond.", "r²SCAN all but closes InAs's gap, so its edges are less sure."]}, "run_times": ["structure search with the learned potential PET-MAD and D3 (128 atoms): 148 s on 16 vCPUs (AMD EPYC).", "r²SCAN+rVV10 potentials and edges of a bulk crystal in our DFT code, 2 runs (2 to 9 atoms): 4 to 9 s each on 16 vCPUs (AMD EPYC).", "HSE06 band edges of a bulk crystal in our DFT code, 2 runs (2 to 9 atoms): 6 to 17 s each on 16 vCPUs (AMD EPYC).", "r²SCAN+rVV10 relaxation of a slab in our DFT code, 5 runs (56 to 128 atoms): 93 to 897 s each on 16 vCPUs (Intel Xeon).", "r²SCAN+rVV10 single point of a slab in our DFT code, 5 runs (56 to 128 atoms): 84 to 787 s each on 16 vCPUs (Intel Xeon)."]}